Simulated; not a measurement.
{"reaction": "Al(CH3CH(CH3)O)(CH3)2 + HOSiH2OSiH2OH → Al(OSiH2OSiH2OH)(CH3CH(CH3)O)(CH3) + CH4", "site": "HOSiH2OSiH2OH stands for a pair of neighbouring silanols. The surface is silica.", "what": "Exchange. It was sought as a relay, in which the first OH binds to the molecule's centre and gives its H to the second OH, which gives its own to the ligand.", "abbreviations": {"CH3CH(CH3)O": "isopropoxide"}, "about": "In area-selective deposition, unwanted growth often starts at a few sites or flaws of the surface that should stay bare. This is one first reaction at such a site, of a precursor, a fragment of one, an inhibitor, a co-reactant or a by-product. The second reactant is a small molecule that stands for one site of a surface, and its other groups only cap the bonds that would go on into the solid. It's free in the gas, so it lacks the solid's stiffness, crowding and neighbouring sites, and a cap that bends round and binds can set a value or a trend. Each molecule is taken as a monomer, though some dimerise, as many of Al's do. The entropies and rates are those of two free molecules, so they don't give a chance of sticking to a surface. The reaction was listed by rule, so the same pair may react faster in another way, and its molecules may never have been made. A complex may be held by a cap, and needn't be the lowest. Formulas show which atoms were joined at the start, and no multiple bonds.", "method": {"program": "PySCF 2.15.1, in Gaussian basis sets with density fitting. Elements beyond Kr have scalar-relativistic core potentials, and lighter ones no relativity.", "search": "The learned potential OrbMol-v2 searched each molecule's shapes, conformers and spins. It sought the path from random guesses with the bonds half made, and by drawing the free molecules together, and followed each saddle down on both sides. Isomers of one complex are taken to interconvert freely.", "structures": "The lowest few forms of each molecule and the lowest path's saddles were relaxed in ωB97X-D3(BJ), in def2-TZVP with def2-SVP on C and H. So were that path's intermediates, and the reactants' complex and the deepest one where the potential binds them by over 34 kJ/mol, in one whole spin. That functional also gave the harmonic vibrations (by finite differences), the dipoles, the Mayer bond orders and the Hirshfeld charges, whose free atoms are spherical, spin-restricted Hartree–Fock ones.", "energies": "Single points on those structures in def2-TZVPD, with no counterpoise correction. ωB97M-V is the main method, and each molecule has the spin that is lowest in it. Open shells are unrestricted, and so is a singlet saddle, pair's complex or molecule with a partly filled d shell, where ωB97X-D3(BJ) finds that lower. Those states were tested for stability only in that functional, from which the others start. The d⁰ molecules of Cr, Ru and Os were tested too, unless a doubt says otherwise, but are taken as open shells only where all four functionals prefer that by 8 kJ/mol or more, since exact exchange favours it. Other singlet molecules are restricted and untested. r²SCAN has no exact exchange, and usually puts barriers too low. Spin–orbit coupling is left out, but for the levels of free O, OH and halogen atoms, which are from separate first-order PBE0 runs in our DFT code.", "thermal_terms": "Ideal gases at 1 bar, of rigid rotors with unscaled harmonic vibrations, each in one conformer. The entropy of modes under about 100 cm⁻¹ is damped by Grimme's formula. All the methods share these terms."}, "known_errors": ["Against measurements on small molecules, ωB97M-V missed three of our five marks. Its reaction enthalpies are off by 7 kJ/mol on average (8%) in 27 cases with no transition metal, which passed, and by 20 (24%) in 14 with one, which missed. Its 16 rates of abstraction are off threefold on average, which passed. Its 12 other rates are off twentyfold, and their changes between like cases by 106%, which missed. The worst are its only two of transition metals: Ti(NMe2)4 with NH3 is ten million times too slow, for no known reason, and Fe(CO)4 with H2, which changes spin, 20,000 times too fast. Its 20 activation energies are off by 7 kJ/mol (42%), which missed. In that order CCSD(T), which lacks that Ti case, is off by 6%, 16%, elevenfold, eightfold and 21%. Four more cases have no calculated rate. Nearly all the rates are of silanes and germanes, and none is of Mo, W, Ru, Rh or Ir, nor of an exchange between centres, a silylation, an addition to an oxo or a transfer of O.", "In 47 random cases with a rate, most of them small, a separate search from other random starts gave one over ten times higher in 1 (2%), by 300,000 times, and over ten times lower in 2.", "DFT refines only the potential's lowest saddle for a stage, unless that fails. ", "No site's model was checked against a measurement on a surface. So a small difference between two sites may be chance."], "molecules": {"Al(CH3CH(CH3)O)(CH3)2": {"spin": "singlet", "reacting_bonds": ["Al–C 1.95 Å, order 1.08"], "charges_e": ["Al +0.61"], "dipole_D": 0.99, "symmetry_number": 1}, "HOSiH2OSiH2OH": {"spin": "singlet", "reacting_bonds": ["H–O 0.97 Å, order 0.93", "H–O 0.96 Å, order 0.94"], "dipole_D": 2.44, "symmetry_number": 1}, "Al(OSiH2OSiH2OH)(CH3CH(CH3)O)(CH3)": {"spin": "singlet", "reacting_bonds": ["Al–O 1.74 Å, order 0.99", "H–O 0.98 Å, order 0.86"], "charges_e": ["Al +0.53"], "dipole_D": 1.92, "symmetry_number": 1}, "CH4": {"spin": "singlet", "reacting_bonds": ["H–C 1.10 Å, order 1.00"], "dipole_D": 0.0, "symmetry_number": 12}}, "doubts": ["Some of these results are doubtful; see the notes after them."], "notes_on_the_results": {"doubts": ["In the product the new group has bent back and binds the metal again (Al–O 1.98 Å, order 0.52), which lowers its enthalpy and entropy. A surface may not allow that, unless it's by a neighbouring group of the site itself.", "Its highest saddle lies below the free reactants in electronic energy, where transition-state theory overstates the rate. No barrier was sought on the way into the complex before it."]}, "run_times": ["search over shapes, conformers and spins, with the learned potential OrbMol-v2, 3 runs (5 to 20 atoms): 9 to 70 s each on 4 vCPUs (AMD EPYC, Intel Xeon).", "ωB97X-D3(BJ) relaxations and vibrations, and single points in four functionals, in PySCF, 2 runs (11 to 20 atoms): 267 to 726 s each on 8 vCPUs (AMD EPYC).", "search over shapes, conformers and spins, with the learned potential OrbMol-v2 (26 atoms): 169 s on 16 vCPUs (AMD EPYC).", "ωB97X-D3(BJ) relaxations and vibrations, and single points in four functionals, in PySCF (26 atoms): 2,995 s on 16 vCPUs (AMD EPYC).", "ωB97X-D3(BJ) relaxations and vibrations, and single points in four functionals, in PySCF (5 atoms): 15 s on 4 vCPUs (AMD EPYC).", "search for a reaction's path, with the learned potential OrbMol-v2, 2 runs (31 atoms): 1,785 to 1,791 s each on 16 vCPUs (AMD EPYC).", "ωB97X-D3(BJ) saddle search and vibrations, and single points in four functionals, in PySCF, 3 runs (31 atoms): 3,611 to 8,303 s each on 16 vCPUs (AMD EPYC).", "ωB97X-D3(BJ) relaxation of a complex, its vibrations, and single points in four functionals, in PySCF, 3 runs (31 atoms): 3,521 to 4,730 s each on 16 vCPUs (AMD EPYC, Intel Xeon)."]}